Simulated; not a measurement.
{"property": "how strain changes a point defect's energies", "host": "wurtzite AlN", "formula": "AlN", "defect": "C on a site of N paired with Ge on a site of Al", "symbol": "C_N–Ge_Al", "method": "Plane-wave PAW DFT, in a supercell of 300 sites with one k-point at Γ, Gaussian smearing of 0.01 eV and no symmetry, at 0 K and without vibrations, dispersion or spin–orbit coupling. Each charge starts from its own lowest site, structure and spin, which a search of many sites, rebonded shapes and random moves had found in r²SCAN and HSE06, without strain and with an older build. HSE06 relaxed the atoms to 0.005 eV/Å without strain, and to 0.01 at each strain of the series. DD-r²SCAN and r²SCAN each moved the atoms again, without strain. Each method has its own lattice and elastic constants, and its cutoff's middle is 510 eV in HSE06, 570 eV in DD-r²SCAN and 570 eV in r²SCAN. DD-r²SCAN is a dielectric-dependent global hybrid on r²SCAN, whose 23.6% of exact exchange is the inverse of r²SCAN's optical permittivity. G₀W₀ gives only the slope of the host's gap, on r²SCAN's orbitals and lattice and among 6×6×2 k-points, and warned that its gap or screening isn't converged. Each relaxed cell was searched for lower electronic states, with an open shell's net spin held. A strained one starts from the unstrained structure and magnetic order, so another form may come lower under strain. Dipoles come from the stress less the perfect supercell's, averaged over the defect's own symmetry. Charged formation energies have Kumagai and Oba's correction, with r²SCAN's static permittivity and its slope in the strain. Their dipoles take the band edge's own slope, in place of the program's estimated offset.", "known_error": "Against measurements, and as a share of their mean size, HSE06 missed the volumes of 12 dopants in Si, Ge, GaAs and diamond by 20% on average, the pressure shifts of 16 levels in Si, Ge, GaAs and InP by 19%, and the traceless dipoles of 6 defects in Si and diamond by 26%, with every clear sign right. Most of those levels' shifts are largely the band's own. No other host was checked, and so no oxide or nitride.", "definitions": "Strain and stress are positive in tension. The conventional cell's a lies along x and its b in the plane of x and y, and tensors are listed as xx, yy, zz, yz, xz and xy. The elastic dipole is minus the formation energy's slope in the strain, with the atoms' chemical potentials fixed. The relaxation volume is that energy's slope in the pressure, where 1 Å³ is 6.24 meV/GPa. It's the crystal's change of volume at a fixed number of sites. An atom's listed neighbours are only its nearest, and may leave out bonds that are over about a tenth longer. A charged defect's values depend on where its electrons go, and have the Fermi level tied to the valence band's top unless they name the conduction band. Where a strain splits either edge, dipoles and slopes take its mean, while the series takes the highest valence state and the lowest conduction one. Under biaxial strain the crystal is a film on the named plane with a free face, and under uniaxial stress a bar along the named direction with free sides, both by linear elasticity. Slopes are for the printed orientation under each equivalent plane or direction. The series takes at each sign the one that lowers the energy most, as if the defect could turn. Each charge is oriented and turned by itself, so the difference of two charges' printed slopes needn't be a level's. The values hold only for the printed form and its copies under the host's symmetry. Any form on an unlike site or along an unlike bond (basal instead of along c, or the reverse) wasn't strained, though it can lie close in energy and have slopes of the other sign.", "notes": [], "host_crystal": {"space_group": "P6_3mc", "a_b_c_Å": {"HSE06": [3.105, 3.105, 4.968], "DD-r²SCAN": [3.094, 3.094, 4.951], "r²SCAN": [3.107, 3.107, 4.979]}, "volume_per_atom_Å3": {"HSE06": 10.37, "DD-r²SCAN": 10.26, "r²SCAN": 10.41}, "bulk_modulus_GPa": {"HSE06": 212, "DD-r²SCAN": 220, "r²SCAN": 210}, "elastic_constants_in_HSE06_GPa": {"C11": 406, "C12": 140, "C13": 110, "C33": 381, "C44": 123, "C66": 133}, "band_gap_eV": {"HSE06": 5.62, "DD-r²SCAN": 6.79, "r²SCAN": 4.91}, "gap_under_pressure_meV_per_GPa": {"HSE06": 43.7, "DD-r²SCAN": 43.8, "r²SCAN": 42.1, "G₀W₀": 47.5}, "dipole_to_add_per_unit_charge_for_the_conduction_band_in_HSE06_eV": [12.2, 12.2, 4.4, 0.0, 0.0, 0.0]}, "states": [{"charge": 1, "net_spin_μB": 1, "structure_in_HSE06": {"point_group_within_0.04_Å": "m", "in_words": "One C has 1 Ge at 1.89 Å and 3 Al at 1.97 to 2.09 Å, and lies on a site of N, which in the perfect crystal has 4 neighbours at a mean 1.89 Å. One Ge has 3 N at 1.88 Å and 1 C at 1.89 Å, and lies on a site of Al, which in the perfect crystal has 4 neighbours at a mean 1.89 Å. The largest moments, in μB, are 0.49 on C.", "nearest_atoms_Å": ["C 0.78 -0.45 -0.27", "Ge -0.78 0.45 0.27", "N -2.31 -0.45 -0.34", "N -0.77 2.23 -0.34", "N -0.77 0.44 2.15", "Al 2.44 0.49 0.23", "Al 0.80 -2.36 0.23", "Al 0.85 -0.49 -2.37"]}, "Bader_charges_and_volumes_in_HSE06": "C -2.10 e and 17.1 Å³; Ge +1.98 e and 8.6 Å³; the perfect host's Al +2.48 e and 3.7 Å³; the perfect host's N -2.48 e and 17.0 Å³", "elastic_dipole_eV": {"HSE06": [3.7, 3.9, 8.6, 1.0, -1.7, 0.2], "DD-r²SCAN": [3.7, 3.9, 8.9, 1.0, -1.7, 0.2], "r²SCAN": [3.8, 4.1, 8.7, 0.9, -1.6, 0.2]}, "relaxation_volume_Å3": {"HSE06": 4.2, "DD-r²SCAN": 4.2, "r²SCAN": 4.4}, "relaxation_volume_with_the_Fermi_level_at_the_conduction_band_Å3": {"HSE06": 11.2, "DD-r²SCAN": 11.2, "r²SCAN": 11.1}, "slopes_of_the_formation_energy": {"meV_per_%_of_biaxial_strain": {"(0 0 1)": {"HSE06": -26, "DD-r²SCAN": -26, "r²SCAN": -31}}, "meV_per_%_of_strain_under_uniaxial_stress": {"[1 0 0], [0 1 0]": {"HSE06": -8, "DD-r²SCAN": -8, "r²SCAN": -9}, "[1 1 0]": {"HSE06": -12, "DD-r²SCAN": -12, "r²SCAN": -14}}}}, {"charge": 0, "net_spin_μB": 0, "structure_in_HSE06": {"point_group_within_0.1_Å": "m", "in_words": "One C has 1 Ge at 1.84 Å and 3 Al at 1.92 to 1.94 Å, and lies on a site of N, which in the perfect crystal has 4 neighbours at a mean 1.89 Å. One Ge has 1 C at 1.84 Å and 3 N at 1.90 to 1.91 Å, and lies on a site of Al, which in the perfect crystal has 4 neighbours at a mean 1.89 Å.", "nearest_atoms_Å": ["Ge 0.76 0.44 0.29", "C -0.76 -0.44 -0.28", "N 2.35 -0.42 -0.30", "N 0.81 2.25 -0.30", "N 0.81 0.47 2.19", "Al -0.77 -2.27 0.30", "Al -2.35 0.47 0.30", "Al -0.78 -0.45 -2.22"]}, "Bader_charges_and_volumes_in_HSE06": "C -2.59 e and 17.7 Å³; Ge +1.94 e and 8.7 Å³", "elastic_dipole_eV": {"HSE06": [5.2, 5.1, 6.0, 0.0, 0.1, 0.1], "DD-r²SCAN": [5.3, 5.2, 6.1, 0.0, 0.1, 0.1], "r²SCAN": [5.2, 5.1, 6.0, 0.0, 0.0, 0.1]}, "relaxation_volume_Å3": {"HSE06": 4.1, "DD-r²SCAN": 4.0, "r²SCAN": 4.2}, "slopes_of_the_formation_energy": {"meV_per_%_of_biaxial_strain": {"(0 0 1)": {"HSE06": -69, "DD-r²SCAN": -71, "r²SCAN": -70}}, "meV_per_%_of_strain_under_uniaxial_stress": {"[1 0 0], [1 1 0]": {"HSE06": -25, "DD-r²SCAN": -26, "r²SCAN": -26}, "[0 1 0]": {"HSE06": -23, "DD-r²SCAN": -23, "r²SCAN": -24}}}}, {"charge": -2, "net_spin_μB": 0, "structure_in_HSE06": {"point_group_within_0.1_Å": "m", "in_words": "One C has 3 Al at 1.92 to 1.94 Å and 1 Ge at 1.95 Å, and lies 0.16 Å from a site of N, which in the perfect crystal has 4 neighbours at a mean 1.89 Å. One Ge has 1 C at 1.95 Å and 2 N at 2.04 Å, and lies 0.23 Å from a site of Al, which in the perfect crystal has 4 neighbours at a mean 1.89 Å. The host's other largest moves are N by 0.84 Å.", "nearest_atoms_Å": ["Ge 0.81 0.46 0.30", "C -0.81 -0.46 -0.30", "Al -0.90 -2.30 0.26", "Al -2.44 0.38 0.26", "Al -0.89 -0.51 -2.24", "N 2.31 -0.63 -0.53", "N 0.61 2.32 -0.53", "N 0.55 0.32 2.96"]}, "Bader_charges_and_volumes_in_HSE06": "C -2.65 e and 18.8 Å³; Ge +0.90 e and 14.4 Å³", "elastic_dipole_eV": {"HSE06": [19.8, 20.9, 9.8, -2.1, -3.6, -0.9], "DD-r²SCAN": [20.3, 21.3, 10.6, -2.2, -3.8, -0.9], "r²SCAN": [19.6, 20.9, 9.6, -2.1, -3.6, -1.1]}, "relaxation_volume_Å3": {"HSE06": 12.4, "DD-r²SCAN": 12.3, "r²SCAN": 12.4}, "relaxation_volume_with_the_Fermi_level_at_the_conduction_band_Å3": {"HSE06": -1.6, "DD-r²SCAN": -1.7, "r²SCAN": -1.1}, "slopes_of_the_formation_energy": {"meV_per_%_of_biaxial_strain": {"(0 0 1)": {"HSE06": -350, "DD-r²SCAN": -356, "r²SCAN": -352}}, "meV_per_%_of_strain_under_uniaxial_stress": {"[1 0 0], [1 1 0]": {"HSE06": -117, "DD-r²SCAN": -120, "r²SCAN": -117}, "[0 1 0]": {"HSE06": -138, "DD-r²SCAN": -140, "r²SCAN": -143}}}}], "levels": [{"transition": "(+1/0)", "above_the_valence_band_eV": {"HSE06": 0.9, "DD-r²SCAN": 1.43, "r²SCAN": 0.46}, "growth_of_its_distance_from_the_valence_band_meV_per_GPa": {"HSE06": -1, "DD-r²SCAN": -1, "r²SCAN": -1}, "growth_of_its_distance_from_the_conduction_band_meV_per_GPa": {"HSE06": 44, "DD-r²SCAN": 45, "r²SCAN": 43}}, {"transition": "(0/-2)", "above_the_valence_band_eV": {"HSE06": 5.39, "DD-r²SCAN": 6.03, "r²SCAN": 4.78}, "growth_of_its_distance_from_the_valence_band_meV_per_GPa": {"HSE06": 26, "DD-r²SCAN": 26, "r²SCAN": 26}, "growth_of_its_distance_from_the_conduction_band_meV_per_GPa": {"HSE06": 18, "DD-r²SCAN": 18, "r²SCAN": 17}}], "agreement_of_the_methods": "Each of the defect's volumes and slopes has 3 methods. Of the 17 that aren't close to zero, they agree on every sign, and their range is a median 3% of the largest size. They agree on the order of the charges' volumes.", "series_in_HSE06": {"hydrostatic_pressure": {"volume_change_%": [-1.5, 0.0, 1.5], "pressure_GPa": [3.27, 0.0, -3.08], "band_gap_eV": [5.761, 5.623, 5.485], "charge_+1": {"change_in_formation_energy_meV": [86, 0, -83], "the_same_at_the_conduction_band_meV": [224, 0, -221], "mean_distance_from_C_to_its_1_nearest_Ge_Å": [1.877, 1.885, 1.892], "mean_distance_from_Ge_to_its_3_nearest_N_Å": [1.871, 1.879, 1.887]}, "charge_0": {"change_in_formation_energy_meV": [83, 0, -81], "mean_distance_from_C_to_its_1_nearest_Ge_Å": [1.838, 1.845, 1.852], "mean_distance_from_Ge_to_its_1_nearest_C_Å": [1.838, 1.845, 1.852]}, "charge_-2": {"change_in_formation_energy_meV": [242, 0, -245], "mean_distance_from_C_to_its_3_nearest_Al_Å": [1.92, 1.928, 1.935], "mean_distance_from_Ge_to_its_1_nearest_C_Å": [1.944, 1.952, 1.961]}, "(+1/0)_above_the_valence_band_eV": [0.893, 0.896, 0.898], "(0/-2)_above_the_valence_band_eV": [5.474, 5.395, 5.313]}, "biaxial_strain_on_(0 0 1)": {"strain_%": [-2.0, -1.0, 0.0, 1.0, 2.0], "stress_GPa": [-10.51, -5.05, 0.0, 4.65, 8.92], "volume_change_per_unit_strain": 1.42, "band_gap_eV": [6.014, 5.84, 5.623, 5.405, 5.189], "rise_of_the_valence_top_beyond_its_mean_slope_meV": [28, -2, 0, -4, -15], "charge_+1": {"change_in_formation_energy_meV": [88, 26, 0, -28, -57], "the_same_at_the_conduction_band_meV": [480, 244, 0, -245, -490], "mean_distance_from_C_to_its_1_nearest_Ge_Å": [1.867, 1.876, 1.885, 1.894, 1.904], "mean_distance_from_Ge_to_its_3_nearest_N_Å": [1.865, 1.872, 1.879, 1.887, 1.894]}, "charge_0": {"change_in_formation_energy_meV": [144, 71, 0, -67, -132], "mean_distance_from_C_to_its_1_nearest_Ge_Å": [1.828, 1.836, 1.845, 1.854, 1.863], "mean_distance_from_Ge_to_its_1_nearest_C_Å": [1.828, 1.836, 1.845, 1.854, 1.863]}, "charge_-2": {"change_in_formation_energy_meV": [619, 348, 0, -346, -690], "mean_distance_from_C_to_its_3_nearest_Al_Å": [1.909, 1.918, 1.928, 1.937, 1.946], "mean_distance_from_Ge_to_its_1_nearest_C_Å": [1.928, 1.94, 1.952, 1.965, 1.977]}, "(+1/0)_above_the_valence_band_eV": [0.952, 0.94, 0.896, 0.856, 0.821], "(0/-2)_above_the_valence_band_eV": [5.632, 5.533, 5.395, 5.255, 5.115]}, "uniaxial_stress_along_[1 0 0]_unless_another_is_named": {"strain_%": [-1.0, 0.0, 1.0], "stress_GPa": [-3.53, 0.0, 3.35], "volume_change_per_unit_strain": 0.51, "band_gap_eV": [5.698, 5.623, 5.544], "charge_+1": {"direction": ["[1 0 0]", null, "[1 1 0]"], "change_in_formation_energy_meV": [7, 0, -12], "the_same_at_the_conduction_band_meV": [83, 0, -91], "mean_distance_from_C_to_its_1_nearest_Ge_Å": [1.881, 1.885, 1.887], "mean_distance_from_Ge_to_its_3_nearest_N_Å": [1.877, 1.879, 1.883]}, "charge_0": {"direction": ["[0 1 0]", null, "[1 0 0]"], "change_in_formation_energy_meV": [23, 0, -25], "mean_distance_from_C_to_its_1_nearest_Ge_Å": [1.843, 1.845, 1.849], "mean_distance_from_Ge_to_its_1_nearest_C_Å": [1.843, 1.845, 1.849]}, "charge_-2": {"direction": ["[1 0 0]", null, "[0 1 0]"], "change_in_formation_energy_meV": [114, 0, -142], "mean_distance_from_C_to_its_3_nearest_Al_Å": [1.925, 1.928, 1.932], "mean_distance_from_Ge_to_its_1_nearest_C_Å": [1.947, 1.952, 1.954]}, "(+1/0)_above_the_valence_band_eV": [0.912, 0.896, 0.883], "(0/-2)_above_the_valence_band_eV": [5.44, 5.395, 5.336]}}, "run_times": ["HSE06 relaxation and search for lower states of the perfect supercell, in the DFT code (300 atoms): 30 s on one H100.", "HSE06 relaxation and search for lower states, in the DFT code, 3 runs (300 atoms): 33 to 44 s each on one H100.", "HSE06 relaxations and searches for lower states under strain of the perfect supercell, in the DFT code, 5 runs (300 atoms): 50 to 97 s each on one H200.", "HSE06 relaxations and searches for lower states under strain, in the DFT code, 3 runs (300 atoms): 211 to 237 s each on one H100.", "DD-r²SCAN relaxation and search for lower states of the perfect supercell, in the DFT code (300 atoms): 43 s on one H200.", "DD-r²SCAN relaxation and search for lower states, in the DFT code, 3 runs (300 atoms): 42 to 60 s each on one H100.", "r²SCAN relaxation and search for lower states of the perfect supercell, in the DFT code (300 atoms): 66 s on 16 vCPUs (AMD EPYC).", "r²SCAN relaxation and search for lower states, in the DFT code, 3 runs (300 atoms): 114 to 275 s each on 16 vCPUs (AMD EPYC, Intel Xeon)."]}